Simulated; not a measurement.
{"material": "P-3m1 SrZn₂As₂(10-11) on P6₃mc GaN(10-10)", "family": "junctions of semiconductors and insulators", "design": {"substrate": "GaN", "film": "SrZn2As2", "fit": 1}, "method": "One abrupt interface between two stoichiometric slabs in vacuum, at 0 K, with the film strained to the substrate. Indices are on the axes of each space group's standard setting. Each crystal was relaxed beforehand in r²SCAN+rVV10 in VASP. The learned potential PET-MAD ranked its faces and endings, and with D3 chose the arrangement, and but for magnetic metals and some other magnets set the film's thinning and inner displacements and each slab's far face, which DFT holds as they are. r²SCAN+rVV10 in our DFT code (PAW, 480 eV, dipole correction) relaxed up to 6 Å on each side of the interface, and the same atoms of each slab alone, for up to three pairs of endings. The values are those of the pair with the highest work of separation less the cost of its two cuts, which is the potential's less what the bare slabs gain in DFT. Band edges are those of the unstrained bulk crystals in HSE06, plus any spin–orbit shift from r²SCAN in VASP, lined up by the atoms' potentials in each slab's middle, and followed to the interface along any field there.", "check_against_measurements": {"summary": "The valence offsets were compared with published measurements on 103 pairs, whatever face was measured, and the conduction offsets on 40, many of them derived from measured gaps. They were 0.91 and 0.93 eV off (root mean square). Half of the valence offsets were within 0.38 eV, but 19 missed by over 1 eV, and the worst by 3.9 eV. Sorted afterwards, those with a face that is said to be made neutral by a partly filled plane, or with a warning of a field, did no better than predicting no change, and those with a gap of over 6 eV were about 1.2 eV off. The work and the dipole are unchecked. About a fifth of the library was added after this comparison: most of its magnets, ordered alloys and semimetals, every crystal of over 24 atoms, and those with Pr, Nd or a noble gas.", "properties": {"valence offset": {"bar": "missed, with a mean error in a change of 0.92 eV, against a bar of 0.35 and 1.76 for predicting no change", "least_change_taken_as_resolved": "0.95 eV"}, "conduction offset": {"bar": "missed, with a mean error in a change of 0.70 eV, against a bar of 0.35 and 1.42 for predicting no change", "least_change_taken_as_resolved": "0.95 eV"}}}, "warnings": ["Nothing tests how far the two crystals would react in time, or whether this interface could be grown. Other faces, endings or oxygen contents can give very different values."], "substrate": {"formula": "GaN", "space_group": "P6_3mc", "lattice_lengths_A": [3.182, 3.182, 5.183], "face": "(10-10)", "cells_in_the_ending": 1, "outer_planes_before_relaxing": "GaN, GaN at 0.9 Å, GaN at 2.8 Å", "on_the_relaxed_bare_face": "each element's outermost atom lies at a depth of 0.0 Å for N and 0.2 Å for Ga", "hse06_gap_eV": 3.2, "r2scan_rvv10_gap_without_spin_orbit_coupling_eV": 2.32, "spin_orbit_coupling_included": true, "bare_ionisation_energy_eV": 6.54, "bare_electron_affinity_eV": 3.34}, "film": {"formula": "SrZn2As2", "space_group": "P-3m1", "lattice_lengths_A": [4.202, 4.202, 7.247], "face": "(10-11)", "cells_in_the_ending": 1, "outer_planes_before_relaxing": "Zn, SrAs at 0.9 Å, As at 1.2 Å, Zn at 1.9 Å", "on_the_relaxed_bare_face": "each element's outermost atom lies at a depth of 0.0 Å for Zn, 0.1 Å for As and 0.4 Å for Sr", "note": "The lattice lengths are the unstrained crystal's, and the bare levels the strained film's.", "hse06_gap_eV": 1.09, "r2scan_rvv10_gap_without_spin_orbit_coupling_eV": 0.73, "spin_orbit_coupling_included": true, "bare_ionisation_energy_eV": 3.8, "bare_electron_affinity_eV": 2.71}, "fit": "2 cells of SrZn₂As₂(10-11) on 4 of GaN(10-10), with [1-210] along [2-42-3], in 66.0 Å² and 182 atoms; the film is strained by +0.9% and −4.1% in the plane and +0.9% along its normal", "values": {"valence_offset_eV": 2.09, "conduction_offset_eV": -0.02, "work_of_separation_J_per_m2": 1.13, "shortest_distance_across_A": 1.96, "interface_dipole_eV": -0.66, "alignment": "between types I and II, as the two conduction edges are nearly level"}, "standard_errors": {}, "definitions": {"valence_offset_eV": "The film's valence edge less the substrate's.", "conduction_offset_eV": "The film's conduction edge less the substrate's.", "work_of_separation_J_per_m2": "The energy to part the interface into two relaxed slabs, with the film still strained.", "shortest_distance_across_A": "The shortest distance between an atom of the substrate and one of the film.", "interface_dipole_eV": "How far joining raises the film's levels against the substrate's, from where a common vacuum level puts them."}, "search": ["the learned potential PET-MAD, with D3's dispersion, relaxed 32 placings, and has a work of separation of 1.22 J/m² for this one", "GaN ends, before relaxing and in one cell of its face, in GaN, GaN at 0.9 Å, GaN at 2.8 Å", "SrZn₂As₂ ends, before relaxing and in one cell of its face, in Zn, SrAs at 0.9 Å, As at 1.2 Å, Zn at 1.9 Å"], "other_endings": [], "bonding": "shortest distance across 1.96 Å (Zn–N, the film's atom first); contacts within 1.17 times their covalent radii and 0.7 Å of both atoms' shortest: Zn–N 3.0 per nm² at 1.96–2.08 Å, Sr–N 3.0 per nm² at 2.56–2.98 Å, As–Ga 4.5 per nm² at 2.64–2.74 Å, Sr–Ga 1.5 per nm² at 3.24 Å", "structure": {"cell_A": [[6.365, 5.183, 0.0], [-6.365, 5.183, 0.0], [0.0, 0.0, 53.76]], "symbols": "Ga N Ga N Ga N Ga N Ga N Ga N Ga N Ga N Ga N Ga N Ga N Ga N Ga N Ga N Ga N Ga N Ga N Ga N Ga N Ga N Ga N Ga N Ga N Ga N Ga N Ga N Ga N Ga N Ga N Ga N Ga N Ga N Ga N Ga N Ga N Ga N Ga N Ga N Ga N Ga N Ga N Ga N Ga N Ga N Ga N Ga N Ga N Ga N Ga N Ga N Ga N Ga N Ga N Ga N Ga N Ga N Zn As Sr As Zn Zn As Sr As Zn Zn As Sr As Zn Zn As Sr As Zn Zn As Sr As Zn Zn As Sr As Zn Zn As Sr As Zn Zn As Sr As Zn Zn As Sr As Zn Zn As Sr As Zn Zn As Sr As Zn Zn As Sr As Zn Zn As Sr As Zn Zn As Sr As Zn", "substrate_atoms": 112, "positions_from_the_learned_potential_A": [[-0.0, 10.2, 7.06], [0.0, 8.41, 6.79], [-1.59, 7.79, 7.6], [-1.59, 5.84, 7.67], [4.77, 5.16, 9.57], [-1.59, 8.41, 9.52], [3.18, 2.61, 10.43], [-3.18, 5.83, 10.44], [-0.0, 10.37, 12.27], [-0.0, 8.41, 12.27], [-1.59, 7.77, 13.19], [-1.59, 5.82, 13.19], [4.77, 5.18, 15.03], [-1.59, 8.41, 15.03], [-3.18, 7.77, 15.95], [-3.18, 5.82, 15.95], [-0.0, 10.37, 17.79], [-0.0, 8.41, 17.79], [-1.59, 7.77, 18.71], [-1.59, 5.82, 18.71], [4.77, 5.19, 20.53], [-1.61, 8.42, 20.53], [-3.17, 7.74, 21.46], [-3.18, 5.8, 21.49], [0.0, 0.02, 23.25], [-0.02, 8.45, 23.24], [-1.53, 7.69, 24.21], [-1.57, 5.81, 24.24], [3.18, 5.01, 7.06], [3.18, 3.22, 6.79], [1.59, 2.61, 7.6], [-4.77, 5.84, 7.67], [1.59, 5.16, 9.57], [1.59, 3.22, 9.52], [0.0, 2.61, 10.43], [-0.0, 0.65, 10.44], [3.18, 5.18, 12.27], [3.18, 3.23, 12.27], [1.59, 2.59, 13.19], [-4.77, 5.82, 13.19], [1.59, 5.18, 15.03], [1.59, 3.23, 15.03], [0.0, 2.59, 15.95], [0.0, 0.64, 15.95], [3.18, 5.18, 17.79], [3.18, 3.23, 17.79], [1.59, 2.59, 18.71], [-4.77, 5.82, 18.71], [1.59, 5.18, 20.53], [1.6, 3.23, 20.56], [0.01, 2.59, 21.46], [-0.0, 0.65, 21.42], [3.14, 5.16, 23.27], [3.24, 3.22, 23.31], [1.63, 2.68, 24.19], [-4.81, 5.93, 24.13], [-3.18, 5.01, 7.06], [-3.18, 3.22, 6.79], [1.59, 7.79, 7.6], [1.59, 5.84, 7.67], [-4.77, 5.16, 9.57], [1.59, 8.41, 9.52], [0.0, 7.79, 10.43], [-0.0, 5.83, 10.44], [-3.18, 5.18, 12.27], [-3.18, 3.23, 12.27], [1.59, 7.77, 13.19], [1.59, 5.82, 13.19], [-4.77, 5.18, 15.03], [1.59, 8.41, 15.03], [0.0, 7.77, 15.95], [0.0, 5.82, 15.95], [-3.18, 5.18, 17.79], [-3.18, 3.23, 17.79], [1.59, 7.77, 18.71], [1.59, 5.82, 18.71], [-4.76, 5.19, 20.54], [1.6, 8.42, 20.56], [-0.02, 7.76, 21.38], [-0.0, 5.82, 21.44], [-3.16, 5.23, 23.39], [-3.12, 3.25, 23.38], [1.58, 7.68, 23.8], [1.58, 5.89, 24.17], [-0.0, 5.01, 7.06], [0.0, 3.22, 6.79], [-1.59, 2.61, 7.6], [4.77, 5.84, 7.67], [-1.59, 5.16, 9.57], [-1.59, 3.22, 9.52], [-3.18, 2.61, 10.43], [3.18, 5.83, 10.44], [-0.0, 5.18, 12.27], [-0.0, 3.23, 12.27], [-1.59, 2.59, 13.19], [4.77, 5.82, 13.19], [-1.59, 5.18, 15.03], [-1.59, 3.23, 15.03], [3.18, 7.77, 15.95], [3.18, 5.82, 15.95], [-0.0, 5.18, 17.79], [-0.0, 3.23, 17.79], [-1.59, 2.59, 18.71], [4.77, 5.82, 18.71], [-1.6, 5.19, 20.54], [-1.57, 3.24, 20.55], [-3.15, 2.59, 21.43], [3.17, 5.83, 21.44], [-0.02, 5.21, 23.29], [-0.02, 3.25, 23.36], [-1.55, 2.4, 24.21], [4.74, 5.69, 24.12], [3.84, 4.7, 46.97], [-3.35, 7.61, 46.81], [-0.39, 7.11, 46.59], [2.56, 6.62, 46.34], [1.64, 4.42, 45.41], [-3.13, 7.3, 44.28], [-0.79, 7.63, 43.52], [-0.99, 4.52, 43.24], [2.0, 3.99, 42.99], [4.35, 4.33, 42.26], [-0.52, 7.32, 40.99], [-1.38, 5.06, 40.22], [1.6, 4.52, 39.98], [4.58, 3.99, 39.75], [-2.65, 6.91, 38.98], [-1.15, 4.72, 37.71], [1.17, 5.05, 36.94], [4.15, 4.51, 36.7], [-2.42, 6.58, 36.47], [-0.09, 6.91, 35.7], [1.4, 4.71, 34.43], [3.73, 5.04, 33.65], [-2.84, 7.1, 33.42], [0.13, 6.57, 33.19], [2.46, 6.9, 32.41], [3.95, 4.7, 31.14], [-3.24, 7.62, 30.39], [-0.29, 7.12, 30.08], [2.7, 6.54, 29.88], [1.86, 4.22, 29.07], [-3.01, 7.18, 27.81], [-0.7, 7.87, 26.84], [2.34, 6.92, 26.82], [2.24, 3.8, 26.55], [4.5, 4.8, 25.97], [0.66, 2.11, 46.97], [-0.17, 10.2, 46.81], [-3.58, 4.52, 46.59], [-0.63, 4.03, 46.34], [-1.54, 1.83, 45.41], [0.05, 9.89, 44.28], [-3.97, 5.04, 43.52], [2.19, 7.11, 43.24], [-1.18, 1.4, 42.99], [1.17, 1.74, 42.26], [-3.71, 4.73, 40.99], [1.8, 7.65, 40.22], [-1.58, 1.93, 39.98], [1.39, 1.4, 39.75], [0.54, 9.51, 38.98], [2.03, 7.31, 37.71], [-2.01, 2.46, 36.94], [0.97, 1.92, 36.7], [0.76, 9.17, 36.47], [-3.28, 4.31, 35.7], [-1.78, 2.12, 34.43], [0.54, 2.45, 33.65], [0.34, 9.69, 33.42], [-3.05, 3.97, 33.19], [-0.72, 4.3, 32.41], [0.77, 2.11, 31.14], [-0.1, 10.26, 30.4], [-3.42, 4.5, 30.25], [-0.44, 4.06, 29.94], [-1.34, 1.89, 29.22], [0.33, 9.75, 28.05], [-3.67, 4.78, 27.34], [-0.79, 4.85, 26.46], [-0.95, 1.77, 26.78], [-5.19, 5.98, 26.03]], "relaxed_positions_A": [[-0.0, 10.2, 7.06], [0.0, 8.41, 6.79], [-1.59, 7.79, 7.6], [-1.59, 5.84, 7.67], [4.77, 5.16, 9.57], [-1.59, 8.41, 9.52], [3.18, 2.61, 10.43], [-3.18, 5.83, 10.44], [0.0, 10.37, 12.27], [0.0, 8.41, 12.27], [-1.59, 7.77, 13.19], [-1.59, 5.82, 13.19], [4.77, 5.18, 15.03], [-1.59, 8.41, 15.03], [-3.18, 7.77, 15.95], [-3.18, 5.82, 15.95], [0.0, 10.37, 17.79], [0.0, 8.41, 17.79], [-1.59, 7.77, 18.71], [-1.59, 5.82, 18.71], [4.77, 5.19, 20.53], [-1.61, 8.42, 20.53], [-3.17, 7.74, 21.47], [-3.18, 5.8, 21.49], [0.01, 0.02, 23.25], [-0.01, 8.44, 23.24], [-1.52, 7.69, 24.24], [-1.57, 5.81, 24.23], [3.18, 5.01, 7.06], [3.18, 3.22, 6.79], [1.59, 2.61, 7.6], [-4.77, 5.84, 7.67], [1.59, 5.16, 9.57], [1.59, 3.22, 9.52], [0.0, 2.61, 10.43], [-0.0, 0.65, 10.44], [3.18, 5.18, 12.27], [3.18, 3.23, 12.27], [1.59, 2.59, 13.19], [-4.77, 5.82, 13.19], [1.59, 5.18, 15.03], [1.59, 3.23, 15.03], [0.0, 2.59, 15.95], [0.0, 0.64, 15.95], [3.18, 5.18, 17.79], [3.18, 3.23, 17.79], [1.59, 2.59, 18.71], [-4.77, 5.82, 18.71], [1.59, 5.18, 20.53], [1.6, 3.23, 20.56], [0.01, 2.59, 21.48], [0.0, 0.65, 21.42], [3.15, 5.16, 23.27], [3.25, 3.22, 23.31], [1.64, 2.68, 24.21], [-4.81, 5.93, 24.13], [-3.18, 5.01, 7.06], [-3.18, 3.22, 6.79], [1.59, 7.79, 7.6], [1.59, 5.84, 7.67], [-4.77, 5.16, 9.57], [1.59, 8.41, 9.52], [0.0, 7.79, 10.43], [-0.0, 5.83, 10.44], [-3.18, 5.18, 12.27], [-3.18, 3.23, 12.27], [1.59, 7.77, 13.19], [1.59, 5.82, 13.19], [-4.77, 5.18, 15.03], [1.59, 8.41, 15.03], [0.0, 7.77, 15.95], [0.0, 5.82, 15.95], [-3.18, 5.18, 17.79], [-3.18, 3.23, 17.79], [1.59, 7.77, 18.71], [1.59, 5.82, 18.71], [-4.76, 5.19, 20.54], [1.61, 8.42, 20.55], [-0.02, 7.76, 21.39], [-0.0, 5.82, 21.43], [-3.17, 5.22, 23.4], [-3.11, 3.25, 23.36], [1.59, 7.67, 23.81], [1.59, 5.88, 24.16], [-0.0, 5.01, 7.06], [0.0, 3.22, 6.79], [-1.59, 2.61, 7.6], [4.77, 5.84, 7.67], [-1.59, 5.16, 9.57], [-1.59, 3.22, 9.52], [-3.18, 2.61, 10.43], [3.18, 5.83, 10.44], [0.0, 5.18, 12.27], [0.0, 3.23, 12.27], [-1.59, 2.59, 13.19], [4.77, 5.82, 13.19], [-1.59, 5.18, 15.03], [-1.59, 3.23, 15.03], [3.18, 7.77, 15.95], [3.18, 5.82, 15.95], [0.0, 5.18, 17.79], [0.0, 3.23, 17.79], [-1.59, 2.59, 18.71], [4.77, 5.82, 18.71], [-1.6, 5.19, 20.55], [-1.57, 3.23, 20.55], [-3.15, 2.59, 21.44], [3.17, 5.83, 21.43], [-0.02, 5.21, 23.3], [-0.01, 3.25, 23.36], [-1.55, 2.4, 24.23], [4.75, 5.69, 24.1], [3.82, 4.71, 46.99], [-3.37, 7.62, 46.83], [-0.41, 7.12, 46.61], [2.54, 6.63, 46.37], [1.62, 4.43, 45.43], [-3.15, 7.3, 44.3], [-0.81, 7.64, 43.54], [-1.01, 4.53, 43.27], [1.98, 4.0, 43.01], [4.33, 4.34, 42.29], [-0.54, 7.33, 41.01], [-1.4, 5.07, 40.24], [1.58, 4.53, 40.01], [4.56, 4.0, 39.78], [-2.67, 6.92, 39.0], [-1.17, 4.73, 37.73], [1.15, 5.06, 36.96], [4.13, 4.52, 36.72], [-2.44, 6.58, 36.49], [-0.11, 6.91, 35.72], [1.38, 4.72, 34.45], [3.71, 5.05, 33.68], [-2.86, 7.1, 33.44], [0.11, 6.57, 33.21], [2.44, 6.9, 32.44], [3.93, 4.71, 31.17], [-3.27, 7.63, 30.39], [-0.31, 7.13, 30.12], [2.68, 6.55, 29.91], [1.84, 4.25, 29.11], [-3.04, 7.18, 27.83], [-0.73, 7.86, 26.86], [2.32, 6.9, 26.87], [2.2, 3.79, 26.54], [4.46, 4.8, 25.96], [0.64, 2.12, 46.99], [-0.19, 10.21, 46.83], [-3.6, 4.53, 46.61], [-0.65, 4.03, 46.37], [-1.57, 1.84, 45.43], [0.03, 9.9, 44.3], [-3.99, 5.04, 43.54], [2.17, 7.12, 43.27], [-1.2, 1.41, 43.01], [1.14, 1.75, 42.29], [-3.73, 4.74, 41.01], [1.78, 7.66, 40.24], [-1.6, 1.94, 40.01], [1.37, 1.41, 39.78], [0.52, 9.51, 39.0], [2.01, 7.32, 37.73], [-2.03, 2.47, 36.96], [0.95, 1.93, 36.72], [0.74, 9.17, 36.49], [-3.3, 4.32, 35.72], [-1.8, 2.13, 34.45], [0.52, 2.46, 33.68], [0.32, 9.7, 33.44], [-3.07, 3.98, 33.21], [-0.74, 4.31, 32.44], [0.75, 2.12, 31.17], [-0.13, 10.28, 30.39], [-3.44, 4.51, 30.26], [-0.47, 4.08, 29.95], [-1.37, 1.92, 29.23], [0.31, 9.74, 28.04], [-3.69, 4.75, 27.33], [-0.82, 4.83, 26.48], [-0.97, 1.76, 26.79], [-5.21, 5.99, 26.04]], "largest_force_eV_per_A": 0.072}, "run_times": ["structure search with the learned potential PET-MAD and D3 (182 atoms): 377 s on 16 vCPUs (AMD EPYC).", "r²SCAN+rVV10 potentials and edges of a bulk crystal in our DFT code, 2 runs (4 to 5 atoms): 5 to 6 s each on 16 vCPUs (AMD EPYC, Intel Xeon).", "HSE06 band edges of a bulk crystal in our DFT code, 2 runs (4 to 5 atoms): 7 to 9 s each on 16 vCPUs (AMD EPYC, Intel Xeon).", "r²SCAN+rVV10 relaxation of a slab in our DFT code, 3 runs (70 to 182 atoms): 46 to 837 s each on 16 vCPUs (AMD EPYC, Intel Xeon).", "r²SCAN+rVV10 single point of a slab in our DFT code (182 atoms): 261 s on 60 vCPUs (Intel Xeon).", "r²SCAN+rVV10 single point of a slab in our DFT code, 2 runs (70 to 112 atoms): 96 to 134 s each on 16 vCPUs (AMD EPYC, Intel Xeon)."]}